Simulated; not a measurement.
{"title": "Ordered monolayers of R–COOH (R = biphenyl-4-yl) on bare Mo(110)", "method": "Plane-wave PAW DFT in VASP 6.6.1, at 0 K with no vibrations. rev-vdW-DF2 relaxed the structures, and r²SCAN+rVV10, optB88-vdW and BEEF-vdW are single points on those. The three vdW-DFs use VASP's recommended PAW datasets at 500 eV, and r²SCAN+rVV10 harder ones at 600 eV. The single points have real-space projectors, a dipole correction and on a metal a finer mesh of k-points than the relaxations. Smearing is Gaussian, of 0.15 eV on a metal and otherwise 0.03, and energies are extrapolated to none. At each density, rigid molecules with extended chains were packed from random starts, the learned potential PET-MAD-S with D3 relaxed and varied the best of those, and DFT relaxed the lowest few. The free molecule is the lowest of up to four conformers, with its chain extended. A second search on the potential began from the lowest arrangements of the heads and their protons that it had found with ethyl tails.", "known_errors": "This kind of calculation missed our marks against measured monolayers, each of which was compared at its measured density, or else at the one with the lowest energy per molecule. For 33 layers the change of work function was off by 0.5 to 0.6 eV (69 to 87%, by the functional), mostly too negative, which is about as poor as guessing one value. Only 8 of those were measured from a clean face, and there rev-vdW-DF2 was off by 0.4 eV (56%). The tilts of 22 were off by 23° (109%), mostly too large. The thicknesses of 13 were off by 18%, and the densities of 18 by 19%, both mostly too small. The energies are unchecked. A second, harder search of 55 random layers found a packing over 0.1 eV lower for 3 of them, by up to 0.3 eV (16%). It moved their changes of work function, which depend strongly on the packing, by about 0.14 eV (12%) on average, and by up to 1.6 eV. Finer k-points moved 16 layers' energies by at most 0.02 eV (0.3% on average). The layer is a perfect crystal with at most three molecules in its cell, on a flat face. So small a cell can space the heads unevenly, which overstates a layer's crowding. A real layer has disordered chains, domains and pinholes, and may rebuild the face, as thiolates do on Cu, Ag and Au by binding adatoms. The search started from the stated form of the head, with acidic protons free to move, so another form may be lower. No barrier to forming the layer, or to its falling apart, was calculated. The energies leave out the entropy that a gas loses on binding, and any solvent, so they don't by themselves say which density forms. ", "face": {"name": "bare Mo(110)", "made": "The slab was cut from the bulk crystal, with 4 atomic layers. The lowest 2 are held at the bulk's places. It keeps the lattice constants of r²SCAN+rVV10, and was relaxed again in each layer's own cell."}, "molecule": {"formula": "C₁₃H₁₀O₂", "smiles": "OC(=O)c1ccc(cc1)c1ccccc1", "R": "biphenyl-4-yl"}, "equation": "R–COOH → RCOO* + ½ H₂", "notation": "* marks what is on the face, and a negative energy is downhill from the clean face and the gas. A tilt is from the face's normal, and the thickness runs from the clean face's highest atom to each molecule's highest, both other than H, and is averaged over the cell's molecules. The change of work function is that of the vacuum level over the face, against that under the slab.", "layers": [{"molecules_per_nm²": 4.77, "area_per_molecule_Å²": 21.0, "molecules_in_the_cell": 2, "k_points": "5×8", "energy_of_the_equation_per_molecule_eV": {"rev-vdW-DF2": -2.79, "r²SCAN+rVV10": -2.97, "optB88-vdW": -3.17, "BEEF-vdW": -2.28}, "energy_per_area_in_rev-vdW-DF2_eV_per_nm²": -13.3, "change_of_work_function_eV": {"rev-vdW-DF2": -1.93, "r²SCAN+rVV10": -2.08, "optB88-vdW": -1.89, "BEEF-vdW": -1.8}, "work_function_of_the_clean_slab_eV": {"rev-vdW-DF2": 4.83, "r²SCAN+rVV10": 4.76, "optB88-vdW": 4.85, "BEEF-vdW": 4.79}, "tilt_of_each_tail_degrees": [7, 10], "thickness_Å": 11.2, "each_molecule's_bonds_to_the_face_Å": ["O–Mo 2.07, O–Mo 2.11", "O–Mo 2.16, O–Mo 2.17, O–Mo 2.42"], "packings_relaxed_with_the_potential": 234, "DFT's_other_packings_above_it_eV_per_molecule": [0.01, 0.04, 0.13]}, {"molecules_per_nm²": 4.09, "area_per_molecule_Å²": 24.5, "molecules_in_the_cell": 2, "k_points": "4×9", "energy_of_the_equation_per_molecule_eV": {"rev-vdW-DF2": -2.89, "r²SCAN+rVV10": -3.08, "optB88-vdW": -3.18, "BEEF-vdW": -2.13}, "energy_per_area_in_rev-vdW-DF2_eV_per_nm²": -11.8, "change_of_work_function_eV": {"rev-vdW-DF2": -0.94, "r²SCAN+rVV10": -0.98, "optB88-vdW": -0.88, "BEEF-vdW": -0.77}, "work_function_of_the_clean_slab_eV": {"rev-vdW-DF2": 4.84, "r²SCAN+rVV10": 4.77, "optB88-vdW": 4.85, "BEEF-vdW": 4.8}, "tilt_of_each_tail_degrees": [29, 33], "thickness_Å": 9.4, "each_molecule's_bonds_to_the_face_Å": ["O–Mo 2.14, O–Mo 2.17, O–Mo 2.19, O–Mo 2.20, C–Mo 2.34, C–Mo 2.67", "O–Mo 2.13, O–Mo 2.15, O–Mo 2.21, O–Mo 2.24, C–Mo 2.50, C–Mo 2.55"], "packings_relaxed_with_the_potential": 238, "DFT's_other_packings_above_it_eV_per_molecule": [0.06, 0.06], "notes_on_the_results": {"doubts": ["A carboxylate has bent over, and binds through its carbon too, with two single C–O bonds. Its dipole is unlike the upright form's."]}}, {"molecules_per_nm²": 3.58, "area_per_molecule_Å²": 28.0, "molecules_in_the_cell": 1, "k_points": "8×8", "energy_of_the_equation_per_molecule_eV": {"rev-vdW-DF2": -2.98, "r²SCAN+rVV10": -3.22, "optB88-vdW": -3.25, "BEEF-vdW": -2.22}, "energy_per_area_in_rev-vdW-DF2_eV_per_nm²": -10.7, "change_of_work_function_eV": {"rev-vdW-DF2": -0.79, "r²SCAN+rVV10": -0.85, "optB88-vdW": -0.73, "BEEF-vdW": -0.62}, "work_function_of_the_clean_slab_eV": {"rev-vdW-DF2": 4.86, "r²SCAN+rVV10": 4.76, "optB88-vdW": 4.85, "BEEF-vdW": 4.79}, "tilt_of_each_tail_degrees": [40], "thickness_Å": 8.5, "each_molecule's_bonds_to_the_face_Å": ["O–Mo 2.11, O–Mo 2.18, C–Mo 2.25, O–Mo 2.26, O–Mo 2.29, O–Mo 2.30, C–Mo 2.55, C–Mo 2.72"], "packings_relaxed_with_the_potential": 221, "DFT's_other_packings_above_it_eV_per_molecule": [0.09, 0.12, 0.16], "notes_on_the_results": {"doubts": ["A carboxylate has bent over, and binds through its carbon too, with two single C–O bonds. Its dipole is unlike the upright form's."]}}], "between_the_densities": {"molecules_per_nm²_with_the_lowest_energy_per_molecule": {"rev-vdW-DF2": 3.58, "r²SCAN+rVV10": 3.58, "optB88-vdW": 3.58, "BEEF-vdW": 4.77}, "one_density_is_within_0.05_eV_of_the_lowest_in_every_method": false, "energy_of_each_added_molecule_eV": {"from 3.58 to 4.09 per nm²": {"rev-vdW-DF2": -2.2, "r²SCAN+rVV10": -2.1, "optB88-vdW": -2.7, "BEEF-vdW": -1.5}, "from 4.09 to 4.77 per nm²": {"rev-vdW-DF2": -2.2, "r²SCAN+rVV10": -2.3, "optB88-vdW": -3.1, "BEEF-vdW": -3.2}}, "note": "An added molecule's energy is a small difference between two layers, which magnifies their errors several times."}, "structure_of_one_layer": {"molecules_per_nm²": 4.77, "cell_Å": [[0.0, 7.701, 0.0], [-5.446, 0.0, 0.0], [0.0, 0.0, 36.0]], "atoms_Å": ["Mo -1.82 1.28 1.00 held", "Mo -0.91 2.57 3.22 held", "Mo -0.01 3.86 5.48", "Mo -4.50 5.07 7.72", "Mo -2.72 3.85 1.00 held", "Mo -1.82 5.13 3.22 held", "Mo -0.91 6.40 5.46", "Mo 0.00 0.04 7.63", "Mo -3.63 6.42 1.00 held", "Mo -2.72 0.00 3.22 held", "Mo -1.80 1.28 5.45", "Mo -0.91 2.59 7.53", "Mo -4.54 1.28 1.00 held", "Mo -3.63 2.57 3.22 held", "Mo -2.75 3.86 5.44", "Mo -1.88 5.19 7.70", "Mo 0.00 3.85 1.00 held", "Mo -4.54 5.13 3.22 held", "Mo -3.62 6.41 5.46", "Mo -2.67 0.04 7.62", "Mo -0.91 6.42 1.00 held", "Mo 0.00 0.00 3.22 held", "Mo -4.53 1.28 5.45", "Mo -3.63 2.56 7.60", "O 0.65 5.08 9.81", "C -0.50 5.10 10.40", "O -1.61 5.08 9.75", "C -0.57 5.18 11.87", "C 0.50 4.76 12.66", "C 0.43 4.90 14.05", "C -0.69 5.47 14.66", "C -1.77 5.87 13.85", "C -1.72 5.72 12.47", "C -0.72 5.68 16.13", "C 0.34 6.34 16.77", "C 0.33 6.55 18.14", "C -0.74 6.09 18.91", "C -1.79 5.42 18.30", "C -1.79 5.22 16.91", "H 1.38 4.32 12.19", "H 1.26 4.56 14.66", "H -2.64 6.35 14.31", "H -2.54 6.06 11.84", "H 1.18 6.71 16.17", "H 1.16 7.09 18.61", "H -0.74 6.25 20.00", "H -2.63 5.04 18.89", "H -2.62 4.68 16.45", "O 0.27 0.30 9.76", "C 1.33 0.84 10.23", "O 2.36 1.10 9.45", "C 1.46 1.15 11.66", "C 0.44 0.77 12.54", "C 0.58 1.01 13.90", "C 1.73 1.62 14.42", "C 2.74 2.02 13.53", "C 2.61 1.79 12.16", "C 1.85 1.85 15.88", "C 2.96 1.39 16.61", "C 3.04 1.58 17.99", "C 2.02 2.25 18.66", "C 0.90 2.72 17.95", "C 0.81 2.50 16.58", "H -0.45 0.28 12.15", "H -0.21 0.69 14.59", "H 3.63 2.54 13.90", "H 3.40 2.10 11.47", "H 3.76 0.85 16.09", "H 3.90 1.20 18.53", "H 2.08 2.41 19.74", "H 0.10 3.25 18.47", "H -0.06 2.86 16.03"]}, "run_times": ["rev-vdW-DF2 relaxation of a molecule in VASP, with the learned potential PET-MAD-S choosing the steps, 2 runs (25 atoms): 323 to 347 s each on 32 vCPUs (AMD EPYC).", "single points of a molecule in VASP, in rev-vdW-DF2, optB88-vdW, BEEF-vdW (25 atoms): 504 s on 32 vCPUs (AMD EPYC).", "single points of a molecule in VASP, in r²SCAN+rVV10 (25 atoms): 459 s on 32 vCPUs (AMD EPYC).", "rev-vdW-DF2 relaxation of a molecule in VASP, with the learned potential PET-MAD-S choosing the steps (2 atoms): 160 s on 8 vCPUs (AMD EPYC).", "single points of a molecule in VASP, in rev-vdW-DF2, optB88-vdW, BEEF-vdW (2 atoms): 206 s on 8 vCPUs (AMD EPYC).", "single points of a molecule in VASP, in r²SCAN+rVV10 (2 atoms): 183 s on 8 vCPUs (AMD EPYC).", "search over packings with the learned potential PET-MAD-S and D3, 12 runs (44 to 76 atoms): 265 to 1,008 s each on 32 vCPUs (AMD EPYC, Intel Xeon).", "rev-vdW-DF2 relaxation in VASP, with the learned potential PET-MAD-S choosing the steps, 7 runs (72 to 76 atoms): 937 to 4,208 s each on 32 vCPUs (AMD EPYC, Intel Xeon).", "rev-vdW-DF2 relaxation in VASP, with the learned potential PET-MAD-S choosing the steps, 13 runs (16 to 40 atoms): 856 to 3,327 s each on 16 vCPUs (AMD EPYC, Intel Xeon).", "single points in VASP, in rev-vdW-DF2, optB88-vdW, BEEF-vdW, 4 runs (72 to 76 atoms): 2,546 to 3,833 s each on 32 vCPUs (AMD EPYC, Intel Xeon).", "single points in VASP, in rev-vdW-DF2, optB88-vdW, BEEF-vdW, 8 runs (16 to 40 atoms): 1,812 to 5,323 s each on 16 vCPUs (AMD EPYC, Intel Xeon).", "single points in VASP, in r²SCAN+rVV10, 6 runs (16 to 76 atoms): 2,392 to 6,160 s each on 32 vCPUs (AMD EPYC, Intel Xeon).", "single points in VASP, in rev-vdW-DF2, with spin, 2 runs (72 to 76 atoms): 902 to 1,336 s each on 32 vCPUs (AMD EPYC).", "search over packings with the learned potential PET-MAD-S and D3, 6 runs (26 to 40 atoms): 124 to 353 s each on 16 vCPUs (AMD EPYC, Intel Xeon).", "single points in VASP, in rev-vdW-DF2, with spin (40 atoms): 943 s on 16 vCPUs (AMD EPYC)."]}